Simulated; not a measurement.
{"formula": "Nb3WB4", "space_group": "Pm", "property": "plasma frequency and Fermi velocity", "method": {"name": "r²SCAN", "program": "The DFT code and BoltzTraP2 26.3.1", "known_error": "In our tests on 28 metals, its plasma frequencies missed the measured ones by 13% in the median and were mostly too high, most of all in the magnets Fe and FeSn, at 1.7 and 2.6 times the measured."}, "notes": ["BoltzTraP2 interpolated the bands from 616 irreducible k-points. The sums over the Fermi surface are at 300 K, without spin–orbit coupling. The plasma frequency is Drude's, unscreened. All electrons are taken to have one mean free path λ, which isn't calculated. Correlations that make electrons heavier are left out."], "values": {"plasma_frequency_eV": 5.18, "rms_fermi_velocity_1e5_m_per_s": 6.46, "resistivity_times_mean_free_path_1e-16_ohm_m2": 12.7, "lowest_plasma_frequency_eV": 4.45, "highest_plasma_frequency_eV": 5.95, "resistivity_times_mean_free_path_along_best_axis_1e-16_ohm_m2": 10.1, "resistivity_times_mean_free_path_along_worst_axis_1e-16_ohm_m2": 15.6}, "structure": {"cell": {"a": 4.642, "b": 3.156, "c": 6.072, "beta": 90.57}, "sites": [["Nb", "1a", 0, 0, 0], ["Nb", "1a", 0.2557, 0, 0.497], ["Nb", "1b", 0.5004, 0.5, 0.8477], ["W", "1b", 0.755, 0.5, 0.3482], ["B", "1a", 0.4842, 0, 0.1427], ["B", "1a", 0.7746, 0, 0.6352], ["B", "1b", 0.2801, 0.5, 0.2072], ["B", "1b", 0.9775, 0.5, 0.7025]], "relaxed_in": "r²SCAN", "starting_structure": "a guess, made by putting other elements into another crystal's structure, and relaxing or resizing it with learned potentials"}, "ground_state": {"method": "r²SCAN", "program": "dft", "energy_above_hull_meV_per_atom": 0, "magnetic_order": "none"}, "notes_on_the_results": {"notes": ["The plasma frequency is 5.95 eV at 2° from the normal to the bc plane, 5.02 at 2° from c and 4.45 along b, with a root mean square of 5.18. On their own k-mesh, these sums have 0.27 states per eV and atom at the Fermi level.", "The resistivity times λ is 10.1 × 10⁻¹⁶ Ω m² along a, 13.6 along c and 15.6 along b, with a harmonic mean of 12.7."]}, "run_times": {"this_property": ["r²SCAN single point with band energies, 3 runs (8 atoms, 500 k-points): from 10 s (bands at 231 k-points) to 14 s (bands at 616 k-points) on 16 vCPUs (AMD EPYC), summing to 36 s.", "BoltzTraP2, band interpolation and Boltzmann transport, 2 runs (8 atoms, 6 bands): 11 s (231 irreducible k-points) and 11 s (616 irreducible k-points) on 4 vCPUs (Intel Xeon).", "Together these used 11 vCPU-minutes."]}}